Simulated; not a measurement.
{"property": "nucleation of a metal on a surface: a small cluster, flat against heaped", "metal": "In", "atoms": 3, "substrate": "Ag(111)", "series": ["In clusters on Ag(111), by the number of atoms", "Clusters of 3 atoms on Ag(111), by the metal", "Clusters of 3 In atoms, by the substrate"], "slab": "The slab was cut from the bulk crystal, and its lowest 32 atoms are held. Its cell has 64 atoms.", "method": "Plane-wave PAW DFT, with a dipole correction, a 3×3 k-mesh and 0.15 eV of Gaussian smearing, from which the energies are extrapolated to none. r²SCAN+rVV10 (cutoff 450 eV) chose the structures. RPBE (420 eV) and PBEsol (420 eV) relaxed those again wherever they give a value, with no wider search. Each of these has its own lattice constant. In the DFT code each final energy had a search for lower electronic states with collinear spins, which doesn't try every magnetic order. There is no spin–orbit, zero-point or thermal term, and no vibrations were calculated. The free atom is in each method's lowest state, which needn't be the real atom's.", "search": "The learned potentials PET-MAD-S v1.6.0 and PET-OMat-S v1.0.0 (with D3) relaxed 220 random, grown and altered starts, and any that split or came within 4.3 Å of its periodic image was dropped. r²SCAN+rVV10 at 450 eV on a 2×2 k-mesh shifted off Γ began to relax 7 of their low structures, and went on with 4, of which 1 had the full settings. A potential also chose some of the relaxations' steps, but every structure here ends on DFT's own forces (at most 0.06 eV/Å, or 0.08 in the other relaxed methods).", "definitions": "A cluster is heaped if an atom sits on top of others, or stands over 1.2 Å above one and clearly further from the slab, so an upright one counts. Any other is called flat, and can be tilted, puckered or even three-dimensional. Either may be a saddle. One under which a bond of the slab has parted counts apart, as reacted. Reactions, alloying and defects weren't searched for. But for their difference, the energies are of the lower of flat and heaped, and a positive binding is a gain.", "known_errors": "This method missed our own marks against measurements. In r²SCAN+rVV10, dimers' binding on metals had a median error of 47% (0.09 eV; always guessing the measured median gives 34%), too strong in 6 of 14, with the right sign in 10 of 11 changes over 0.1 eV. Lone atoms' binding, nearly all on metals, had a median error of 26% (0.53 eV; always guessing the measured median gives 15%), too strong in 21 of 26, with the right sign in 48 of 62 changes over 0.1 eV. Whether the flat cluster of six is the lower gave the observed wetting in 50 of 59 pairs, and wrongly said 'wets' in 9 and 'does not wet' in 0, while guessing that metals alone are wetted gets 50. No nitride, silica or passivated face was among these. A search of twice the effort from another seed, on 25 random pairs of this sort, ended over 0.1 eV lower for 8 of 129 structures and as much higher for 1 (by at most 1.2 eV, or 11% of that one's binding against free atoms). It found 6 forms that the first hadn't, and missed 3. With a denser mesh (and a metal one layer thicker) or a wider sheet, the binding per atom of 12 clusters of four against free atoms moved by at most 0.09 eV (2%). Heaped less flat moved by at most 0.11 eV (10% of its mean size), but for one case whose new search missed the lowest heap, by 2.0 eV.", "energies_eV": {"binding per atom, against lone adatoms": {"r²SCAN+rVV10": 0.21, "RPBE": 0.14, "PBEsol": 0.18}, "binding of the last atom, against a lone adatom": {"r²SCAN+rVV10": 0.4, "RPBE": 0.29, "PBEsol": 0.33}, "binding per atom, against free atoms": {"r²SCAN+rVV10": 2.62, "RPBE": 1.85, "PBEsol": 2.69}}, "agreement_on_the_sign": {"binding per atom, against lone adatoms": "all 3 methods agree"}, "forms_not_found": {"heaped": "The potentials' search gave no heaped structure, so DFT tried none."}, "structures_in_r²SCAN+rVV10": {"surface_cell_ang": [[11.53, 0.0], [5.77, 9.99]], "flat": {"shape": "a line", "raised_atoms": 0, "distances_between_neighbours_ang": [2.99, 2.99], "each_atom's_nearest_in_the_slab_ang": ["Ag 2.81, Ag 2.85, Ag 2.96", "Ag 2.89, Ag 2.91, Ag 2.91", "Ag 2.81, Ag 2.85, Ag 2.95"], "heights_over_the_clean_slab's_highest_atom_but_H_ang": [2.31, 2.35, 2.31], "largest_move_of_a_slab_atom_but_H_ang": 0.07, "bader_charge_e": 0.72, "atoms'_Hirshfeld_moments_muB": [0.0, 0.0, 0.0], "moment_of_the_cell_muB": 0.0, "work_function_eV": 4.22, "binding_within_the_cluster_lifted_off_and_frozen_eV": 2.86, "binding_of_that_frozen_cluster_to_the_slab_eV": 5.01, "distance_to_its_periodic_image_ang": 5.6, "atoms_from_its_middle_ang": ["In 1.47 -2.60 -0.01", "In 0.04 0.02 0.02", "In -1.51 2.58 -0.01"], "nearest_slab_atoms_ang": ["Ag -1.42 4.20 -2.30", "Ag 2.92 -3.33 -2.30", "Ag -0.02 -3.34 -2.33", "Ag -2.90 1.66 -2.33", "Ag -1.45 -0.83 -2.30", "Ag 1.50 -0.79 -2.36", "Ag 0.06 1.70 -2.36"]}}, "lone_adatom": {"binding_against_the_free_atom_eV": {"r²SCAN+rVV10": 2.41, "RPBE": 1.71, "PBEsol": 2.51}, "in_r²SCAN+rVV10": {"each_atom's_nearest_in_the_slab_ang": ["Ag 2.86, Ag 2.86, Ag 2.87"], "heights_over_the_clean_slab's_highest_atom_but_H_ang": [2.29], "largest_move_of_a_slab_atom_but_H_ang": 0.04, "bader_charge_e": 0.4, "atoms'_Hirshfeld_moments_muB": [0.0], "moment_of_the_cell_muB": 0.0, "work_function_eV": 4.24}}, "free_atom's_unpaired_electrons": {"r²SCAN+rVV10": 1.0, "RPBE": 1.0, "PBEsol": 1.0}, "clean_slab_in_r²SCAN+rVV10": {"work_function_eV": 4.53}, "other_runs": "Those of the lone adatom, the clean slab and the other references are in this pair's record of two atoms, and each smaller cluster's in its own.", "run_times": ["search for a cluster's structures on the learned potential PET-MAD-S v1.6.0 (67 atoms): 315 s on 8 vCPUs (AMD EPYC).", "search for a cluster's structures on the learned potential PET-OMat-S v1.0.0 (67 atoms): 127 s on 8 vCPUs (AMD EPYC).", "r²SCAN+rVV10 points of a first look at a cluster (first steps chosen on PET-MAD-S v1.6.0, corrected to them), in the DFT code, 3 runs (67 atoms): 17 to 32 s each on one H100.", "r²SCAN+rVV10 points of a first look at a cluster (first steps chosen on PET-OMat-S v1.0.0, corrected to them), in the DFT code, 4 runs (67 atoms): 15 to 37 s each on one H100.", "r²SCAN+rVV10 points that relax a cluster, with the search for lower states (first steps chosen on PET-OMat-S v1.0.0, corrected to them), in the DFT code (67 atoms): 34 s on one H100.", "RPBE points that relax a cluster, with the search for lower states (first steps chosen on PET-OMat-S v1.0.0, corrected to them), in the DFT code (67 atoms): 25 s on one H100.", "PBEsol points that relax a cluster, with the search for lower states (first steps chosen on PET-OMat-S v1.0.0, corrected to them), in the DFT code (67 atoms): 32 s on one H100.", "r²SCAN+rVV10 single points of a cluster lifted off its slab, with the search for lower states, in the DFT code (3 atoms): 10 s on one H100."]}